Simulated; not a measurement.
{"formula": "Fr2Tl3F5", "space_group": "C2/m", "property": "Bader charges", "method": {"name": "r²SCAN, with Bader's analysis of the density", "program": "our DFT code", "known_error": "In our tests on over 100 crystals, our DFT code's and VASP's mean charges of an element differed by 0.01 e in the median, and by about 0.3 e at most, in perchlorates, where our DFT code's match a calculation with all the electrons."}, "notes": ["A Bader charge is not an oxidation state: in a salt it's usually smaller, and in an alloy it also counts how the atoms share the space.", "Our own script averages the atoms' charges, and gives any maximum of the density on a bond between two like atoms of a non-metal or metalloid to those atoms.", "The values leave out spin–orbit coupling.", "The remaining notes are on the crystal's structure and ground state.", "Nearly all the compounds of Fr from which the hull is built are copies of like elements' compounds, so a missing competing phase is likelier than usual.", "Without spin–orbit coupling, the gap in r²SCAN of a halide of Tl or Pb is typically about 10% too narrow.", "With spin–orbit coupling a gap in r²SCAN is usually too narrow, so it needn't be nearer the real one than the gap without."], "structure": {"cell": {"a": 14.37, "b": 4.094, "c": 10.365, "beta": 125.42}, "sites": [["Fr", "4i", 0.1737, 0, 0.7674], ["Tl", "2a", 0, 0, 0], ["Tl", "4i", 0.3873, 0, 0.6287], ["F", "2d", 0, 0.5, 0.5], ["F", "4i", 0.1951, 0, 0.3009], ["F", "4i", 0.4135, 0, 0.0925]], "relaxed_in": "r²SCAN", "starting_structure": "a guess, made by putting other elements into another crystal's structure, with its cell estimated from like compounds, by learned potentials and a fit to DFT's volumes"}, "values": {"mean_charges_e": {"Fr": 0.91, "Tl": 0.81, "F": -0.85}, "mean_basin_volumes_Å3": {"Fr": 39.0, "Tl": 29.4, "F": 16.4}}, "ground_state": {"method": "r²SCAN", "program": "our DFT code", "energy_above_hull_meV_per_atom": 43, "magnetic_order": "none"}, "run_times": {"this_property": ["Our DFT code, r²SCAN single point with Bader charges (10 atoms, 180 k-points): 47 s on 4 vCPUs (Intel Xeon)."]}}